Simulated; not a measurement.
{"property": "how strain changes a point defect's energies", "host": "4H-SiC", "formula": "SiC", "defect": "As on a site of Si paired with Si on a site of C", "symbol": "As_Si–Si_C", "method": "Plane-wave PAW DFT, in a supercell of 160 sites with one k-point away from Γ, Gaussian smearing of 0.01 eV and no symmetry, at 0 K and without vibrations, dispersion or spin–orbit coupling. Each charge starts from its own lowest site, structure and spin, which a search of many sites, rebonded shapes and random moves had found in r²SCAN and HSE06, without strain and with an older build. HSE06 relaxed the atoms to 0.005 eV/Å without strain, and to 0.01 at each strain of the series. DD-r²SCAN and r²SCAN each moved the atoms again, without strain. Each method has its own lattice and elastic constants, and its cutoff's middle is 390 eV in HSE06, 450 eV in DD-r²SCAN and 450 eV in r²SCAN. DD-r²SCAN is a dielectric-dependent global hybrid on r²SCAN, whose 15.1% of exact exchange is the inverse of r²SCAN's optical permittivity. G₀W₀ gives only the slope of the host's gap, on r²SCAN's orbitals and lattice and among 6×6×2 k-points. Each relaxed cell was searched for lower electronic states. A strained one starts from the unstrained structure and magnetic order, so another form may come lower under strain. Dipoles come from the stress less the perfect supercell's, averaged over the defect's own symmetry. Charged formation energies have Kumagai and Oba's correction, with r²SCAN's static permittivity and its slope in the strain. Their dipoles take the band edge's own slope, in place of the program's estimated offset.", "known_error": "Against measurements, and as a share of their mean size, HSE06 missed the volumes of 12 dopants in Si, Ge, GaAs and diamond by 20% on average, the pressure shifts of 16 levels in Si, Ge, GaAs and InP by 19%, and the traceless dipoles of 6 defects in Si and diamond by 26%, with every clear sign right. Most of those levels' shifts are largely the band's own. No other host was checked, and so no oxide or nitride.", "definitions": "Strain and stress are positive in tension. The conventional cell's a lies along x and its b in the plane of x and y, and tensors are listed as xx, yy, zz, yz, xz and xy. The elastic dipole is minus the formation energy's slope in the strain, with the atoms' chemical potentials fixed. The relaxation volume is that energy's slope in the pressure, where 1 Å³ is 6.24 meV/GPa. It's the crystal's change of volume at a fixed number of sites. An atom's listed neighbours are only its nearest, and may leave out bonds that are over about a tenth longer. A charged defect's values depend on where its electrons go, and have the Fermi level tied to the valence band's top unless they name the conduction band. Where a strain splits either edge, dipoles and slopes take its mean, while the series takes the highest valence state and the lowest conduction one. Under biaxial strain the crystal is a film on the named plane with a free face, and under uniaxial stress a bar along the named direction with free sides, both by linear elasticity. Slopes are for the printed orientation under each equivalent plane or direction. The series takes at each sign the one that lowers the energy most, as if the defect could turn. The values hold only for the printed form and its copies under the host's symmetry. Any form on an unlike site or along an unlike bond (basal instead of along c, or the reverse) wasn't strained, though it can lie close in energy and have slopes of the other sign.", "notes": ["By the search it can also take the charge +1, at which it wasn't strained."], "host_crystal": {"space_group": "P6_3mc", "a_b_c_Å": {"HSE06": [3.073, 3.073, 10.056], "DD-r²SCAN": [3.069, 3.069, 10.048], "r²SCAN": [3.078, 3.078, 10.077]}, "volume_per_atom_Å3": {"HSE06": 10.28, "DD-r²SCAN": 10.25, "r²SCAN": 10.33}, "bulk_modulus_GPa": {"HSE06": 233, "DD-r²SCAN": 235, "r²SCAN": 227}, "elastic_constants_in_HSE06_GPa": {"C11": 528, "C12": 115, "C13": 58, "C33": 577, "C44": 171, "C66": 207}, "band_gap_eV": {"HSE06": 3.15, "DD-r²SCAN": 3.51, "r²SCAN": 2.61}, "gap_under_pressure_meV_per_GPa": {"HSE06": 2.4, "DD-r²SCAN": 3.0, "r²SCAN": 2.2, "G₀W₀": 4.4}, "dipole_to_add_per_unit_charge_for_the_conduction_band_in_HSE06_eV": [-2.6, -2.6, 6.7, 0.0, 0.0, 0.0]}, "states": [{"charge": -1, "net_spin_μB": 0, "structure_in_HSE06": {"point_group_within_0.1_Å": "m", "in_words": "One As has 3 C at 2.05 to 2.06 Å and 1 Si at 2.23 Å, and lies 0.55 Å from a site of Si, which in the perfect crystal has 4 neighbours at a mean 1.88 Å. One Si has 3 Si at 2.17 to 2.19 Å and 1 As at 2.23 Å, and lies 0.20 Å from a site of C, which in the perfect crystal has 4 neighbours at a mean 1.88 Å.", "nearest_atoms_Å": ["As 0.00 1.05 0.38", "Si 0.00 -1.05 -0.38", "C -1.76 1.52 -0.56", "C 0.00 0.48 2.35", "C 1.77 1.53 -0.56", "Si 1.73 -2.18 0.29", "Si -1.73 -2.19 0.28", "Si 0.00 -1.20 -2.56"]}, "Bader_charges_and_volumes_in_HSE06": "As +0.15 e and 14.8 Å³; Si +1.78 e and 8.3 Å³; the perfect host's C -2.86 e and 16.3 Å³; the perfect host's Si +2.86 e and 4.3 Å³", "elastic_dipole_eV": {"HSE06": [31.4, 18.6, 38.2, -4.3, 0.0, 0.0], "DD-r²SCAN": [32.1, 19.0, 39.1, -4.6, 0.0, 0.0], "r²SCAN": [31.2, 18.5, 38.3, -4.4, 0.0, 0.0]}, "relaxation_volume_Å3": {"HSE06": 20.3, "DD-r²SCAN": 20.5, "r²SCAN": 20.8}, "relaxation_volume_with_the_Fermi_level_at_the_conduction_band_Å3": {"HSE06": 19.9, "DD-r²SCAN": 20.1, "r²SCAN": 20.4}, "slopes_of_the_formation_energy": {"meV_per_%_of_biaxial_strain": {"(0 0 1)": {"HSE06": -425, "DD-r²SCAN": -440, "r²SCAN": -429}}, "meV_per_%_of_strain_under_uniaxial_stress": {"[1 0 0]": {"HSE06": -245, "DD-r²SCAN": -254, "r²SCAN": -248}, "[1 1 0], [0 1 0]": {"HSE06": -129, "DD-r²SCAN": -136, "r²SCAN": -133}}}}], "agreement_of_the_methods": "Each of the defect's volumes and slopes has 3 methods. Of the 5 that aren't close to zero, they agree on every sign, and their range is a median 3% of the largest size.", "series_in_HSE06": {"hydrostatic_pressure": {"volume_change_%": [-1.5, 0.0, 1.5], "pressure_GPa": [3.6, 0.0, -3.38], "band_gap_eV": [3.154, 3.146, 3.137], "charge_-1": {"change_in_formation_energy_meV": [446, 0, -438], "mean_distance_from_As_to_its_3_nearest_C_Å": [2.037, 2.053, 2.068], "mean_distance_from_Si_to_its_3_nearest_Si_Å": [2.172, 2.181, 2.19]}}, "biaxial_strain_on_(0 0 1)": {"strain_%": [-2.0, -1.0, 0.0, 1.0, 2.0], "stress_GPa": [-13.71, -6.58, 0.0, 6.06, 11.62], "volume_change_per_unit_strain": 1.8, "band_gap_eV": [2.986, 3.073, 3.146, 3.145, 3.042], "rise_of_the_valence_top_beyond_its_mean_slope_meV": [14, 3, 0, 62, 158], "charge_-1": {"change_in_formation_energy_meV": [810, 414, 0, -493, -1032], "mean_distance_from_As_to_its_3_nearest_C_Å": [2.02, 2.036, 2.053, 2.07, 2.089], "mean_distance_from_Si_to_its_3_nearest_Si_Å": [2.161, 2.171, 2.181, 2.191, 2.201]}}, "uniaxial_stress_along_[1 0 0]_unless_another_is_named": {"strain_%": [-1.0, 0.0, 1.0], "stress_GPa": [-5.12, 0.0, 4.87], "volume_change_per_unit_strain": 0.71, "band_gap_eV": [3.04, 3.146, 3.068], "rise_of_the_valence_top_beyond_its_mean_slope_meV": [55, 0, 50], "charge_-1": {"direction": ["[1 1 0]", null, "[1 0 0]"], "change_in_formation_energy_meV": [68, 0, -307], "mean_distance_from_As_to_its_3_nearest_C_Å": [2.049, 2.053, 2.066], "mean_distance_from_Si_to_its_3_nearest_Si_Å": [2.178, 2.181, 2.186]}}}, "run_times": ["HSE06 relaxation and search for lower states of the perfect supercell, in the DFT code (160 atoms): 23 s on one H100.", "HSE06 relaxation and search for lower states, in the DFT code (160 atoms): 24 s on one H100.", "HSE06 relaxations and searches for lower states under strain of the perfect supercell, in the DFT code, 4 runs (160 atoms): 32 to 58 s each on one H200.", "HSE06 relaxations and searches for lower states under strain, in the DFT code (160 atoms): 121 s on one H100.", "DD-r²SCAN relaxation and search for lower states of the perfect supercell, in the DFT code (160 atoms): 25 s on one H200.", "DD-r²SCAN relaxation and search for lower states, in the DFT code (160 atoms): 33 s on one H100.", "r²SCAN relaxation and search for lower states of the perfect supercell, in the DFT code (160 atoms): 68 s on 8 vCPUs (AMD EPYC).", "r²SCAN relaxation and search for lower states, in the DFT code (160 atoms): 71 s on 8 vCPUs (AMD EPYC 9755)."]}